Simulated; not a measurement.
{"property": "nucleation of a metal on a surface: a small cluster, flat against heaped", "metal": "Mg", "atoms": 5, "substrate": "Ta(110)", "series": ["Mg clusters on Ta(110), by the number of atoms", "Clusters of 5 atoms on Ta(110), by the metal", "Clusters of 5 Mg atoms, by the substrate"], "slab": "The slab was cut from the bulk crystal, and its lowest 48 atoms are held. Its cell has 96 atoms.", "method": "Plane-wave PAW DFT, with a dipole correction, a 3×3 k-mesh and 0.15 eV of Gaussian smearing, from which the energies are extrapolated to none. r²SCAN+rVV10 (cutoff 450 eV) chose the structures. RPBE (420 eV) and PBEsol (420 eV) relaxed those again wherever they give a value, with no wider search. Each of these has its own lattice constant. In the DFT code each final energy had a search for lower electronic states with collinear spins, which doesn't try every magnetic order. There is no spin–orbit, zero-point or thermal term, and no vibrations were calculated. The free atom is in each method's lowest state, which needn't be the real atom's.", "search": "The learned potentials PET-MAD-S v1.6.0 and PET-OMat-S v1.0.0 (with D3) relaxed 200 random, grown and altered starts, and any that split or came within 4.3 Å of its periodic image was dropped. r²SCAN+rVV10 at 450 eV on a 2×2 k-mesh shifted off Γ began to relax 18 of their low structures, and went on with 6, of which 2 had the full settings. A potential also chose some of the relaxations' steps, but every structure here ends on DFT's own forces (at most 0.06 eV/Å, or 0.08 in the other relaxed methods).", "definitions": "A cluster is heaped if an atom sits on top of others, or stands over 1.2 Å above one and clearly further from the slab, so an upright one counts. Any other is called flat, and can be tilted, puckered or even three-dimensional. Either may be a saddle. One under which a bond of the slab has parted counts apart, as reacted. Reactions, alloying and defects weren't searched for. But for their difference, the energies are of the lower of flat and heaped, and a positive binding is a gain.", "known_errors": "This method missed our own marks against measurements. In r²SCAN+rVV10, dimers' binding on metals had a median error of 47% (0.09 eV; always guessing the measured median gives 34%), too strong in 6 of 14, with the right sign in 10 of 11 changes over 0.1 eV. Lone atoms' binding, nearly all on metals, had a median error of 26% (0.53 eV; always guessing the measured median gives 15%), too strong in 21 of 26, with the right sign in 48 of 62 changes over 0.1 eV. Whether the flat cluster of six is the lower gave the observed wetting in 50 of 59 pairs, and wrongly said 'wets' in 9 and 'does not wet' in 0, while guessing that metals alone are wetted gets 50. No nitride, silica or passivated face was among these. A search of twice the effort from another seed, on 25 random pairs of this sort, ended over 0.1 eV lower for 8 of 129 structures and as much higher for 1 (by at most 1.2 eV, or 11% of that one's binding against free atoms). It found 6 forms that the first hadn't, and missed 3. With a denser mesh (and a metal one layer thicker) or a wider sheet, the binding per atom of 12 clusters of four against free atoms moved by at most 0.09 eV (2%). Heaped less flat moved by at most 0.11 eV (10% of its mean size), but for one case whose new search missed the lowest heap, by 2.0 eV.", "doubts": ["Some of these results are doubtful; see the notes after them."], "energies_eV": {"heaped less flat, for the whole cluster (positive if flat is lower)": {"r²SCAN+rVV10": 1.09, "RPBE": 0.79, "PBEsol": 0.97}, "binding per atom, against lone adatoms": {"r²SCAN+rVV10": -0.04, "RPBE": 0.0, "PBEsol": 0.01}, "binding of the last atom, against a lone adatom": {"r²SCAN+rVV10": 0.01, "RPBE": 0.06, "PBEsol": 0.07}, "energy per atom over the bulk metal": {"r²SCAN+rVV10": -0.51, "RPBE": -0.38, "PBEsol": -0.44}, "binding per atom, against free atoms": {"r²SCAN+rVV10": 2.32, "RPBE": 1.72, "PBEsol": 2.16}, "binding against two clusters, of 3 and 2 atoms": {"r²SCAN+rVV10": 0.01, "RPBE": 0.1, "PBEsol": 0.14}}, "agreement_on_the_sign": {"heaped less flat, for the whole cluster (positive if flat is lower)": "all 3 methods agree", "binding per atom, against lone adatoms": "too close to tell, as a value is within 0.04 eV of zero"}, "structures_in_r²SCAN+rVV10": {"surface_cell_ang": [[11.41, -8.07], [7.61, 10.76]], "flat": {"shape": "planar", "raised_atoms": 0, "distances_between_neighbours_ang": [3.1, 3.1, 3.2, 3.21, 3.23, 3.3, 3.3], "each_atom's_nearest_in_the_slab_ang": ["Ta 2.92, Ta 2.96, Ta 3.21", "Ta 2.92, Ta 2.96, Ta 3.21", "Ta 2.97, Ta 2.97, Ta 3.26", "Ta 2.87, Ta 2.95, Ta 3.15", "Ta 2.87, Ta 2.95, Ta 3.15"], "heights_over_the_clean_slab's_highest_atom_but_H_ang": [2.4, 2.4, 2.49, 2.38, 2.38], "largest_move_of_a_slab_atom_but_H_ang": 0.13, "bader_charge_e": 4.64, "atoms'_Hirshfeld_moments_muB": [0.0, 0.0, 0.0, 0.0, 0.0], "moment_of_the_cell_muB": 0.0, "work_function_eV": 3.92, "binding_within_the_cluster_lifted_off_and_frozen_eV": 1.37, "binding_of_that_frozen_cluster_to_the_slab_eV": 10.24, "distance_to_its_periodic_image_ang": 6.6, "atoms_from_its_middle_ang": ["Mg -2.25 -0.38 -0.01", "Mg -0.39 2.25 -0.01", "Mg 0.84 -0.59 0.08", "Mg -1.00 -3.33 -0.03", "Mg 2.81 2.05 -0.03"], "nearest_slab_atoms_ang": ["Ta 1.71 0.82 -2.38", "Ta -0.21 -1.89 -2.38", "Ta -1.29 0.91 -2.45", "Ta 3.62 3.52 -2.45", "Ta -2.12 -4.59 -2.45", "Ta 0.72 3.57 -2.41", "Ta -3.13 -1.87 -2.41", "Ta 0.70 -4.57 -2.38", "Ta 4.54 0.86 -2.38", "Ta -2.12 3.57 -2.37", "Ta -4.07 0.81 -2.37", "Ta 2.61 -1.84 -2.35"]}, "heaped": {"shape": "three-dimensional", "raised_atoms": 1, "distances_between_neighbours_ang": [2.92, 2.92, 3.1, 3.1, 3.24, 3.24, 3.55, 3.55], "each_atom's_nearest_in_the_slab_ang": ["Ta 2.93, Ta 3.02, Ta 3.09", "Ta 2.96, Ta 3.06, Ta 3.13", "Ta 2.93, Ta 3.02, Ta 3.09", "Ta 4.51", "Ta 2.96, Ta 3.06, Ta 3.13"], "heights_over_the_clean_slab's_highest_atom_but_H_ang": [2.47, 2.48, 2.47, 4.29, 2.48], "largest_move_of_a_slab_atom_but_H_ang": 0.11, "bader_charge_e": 3.26, "atoms'_Hirshfeld_moments_muB": [0.0, 0.0, 0.0, 0.0, 0.0], "moment_of_the_cell_muB": 0.0, "work_function_eV": 4.01, "binding_within_the_cluster_lifted_off_and_frozen_eV": 1.57, "binding_of_that_frozen_cluster_to_the_slab_eV": 8.94, "distance_to_its_periodic_image_ang": 8.6, "atoms_from_its_middle_ang": ["Mg -2.24 0.45 -0.37", "Mg 0.73 2.41 -0.36", "Mg 2.24 -0.46 -0.37", "Mg 0.00 0.00 1.45", "Mg -0.73 -2.41 -0.36"], "nearest_slab_atoms_ang": ["Ta 3.40 -1.38 -2.89", "Ta -3.40 1.38 -2.89", "Ta -0.57 1.37 -2.81", "Ta 0.57 -1.37 -2.81", "Ta -2.36 -1.32 -2.80", "Ta 2.36 1.32 -2.80", "Ta 1.39 4.05 -2.85", "Ta -1.40 -4.05 -2.85"]}}, "lone_adatom": {"binding_against_the_free_atom_eV": {"r²SCAN+rVV10": 2.36, "RPBE": 1.72, "PBEsol": 2.15}, "in_r²SCAN+rVV10": {"each_atom's_nearest_in_the_slab_ang": ["Ta 2.89, Ta 2.89, Ta 3.24, Ta 3.26"], "heights_over_the_clean_slab's_highest_atom_but_H_ang": [2.33], "largest_move_of_a_slab_atom_but_H_ang": 0.05, "bader_charge_e": 1.03, "atoms'_Hirshfeld_moments_muB": [0.0], "moment_of_the_cell_muB": 0.0, "work_function_eV": 4.5}}, "free_atom's_unpaired_electrons": {"r²SCAN+rVV10": 0.0, "RPBE": 0.0, "PBEsol": 0.0}, "bulk_metal_cohesive_energy_eV": {"r²SCAN+rVV10": 1.82, "RPBE": 1.33, "PBEsol": 1.72}, "clean_slab_in_r²SCAN+rVV10": {"work_function_eV": 4.99}, "other_runs": "Those of the lone adatom, the clean slab and the other references are in this pair's record of two atoms, and each smaller cluster's in its own.", "notes_on_the_results": {"doubts": ["With 4 Mg a learned potential gave a lower structure that came too near its periodic image, such as an endless chain, so a larger cell may hold a lower and longer shape."]}, "run_times": ["search for a cluster's structures on the learned potential PET-MAD-S v1.6.0 (101 atoms): 402 s on 8 vCPUs (AMD EPYC).", "search for a cluster's structures on the learned potential PET-OMat-S v1.0.0 (101 atoms): 209 s on 8 vCPUs (Intel Xeon).", "r²SCAN+rVV10 points of a first look at a cluster (first steps chosen on PET-MAD-S v1.6.0, corrected to them), in the DFT code, 8 runs (101 atoms): 23 to 54 s each on one H100.", "r²SCAN+rVV10 points of a first look at a cluster (first steps chosen on PET-OMat-S v1.0.0, corrected to them), in the DFT code, 10 runs (101 atoms): 21 to 32 s each on one H100.", "r²SCAN+rVV10 points that relax a cluster (first steps chosen on PET-MAD-S v1.6.0, corrected to them), in the DFT code (101 atoms): 20 s on one H100.", "r²SCAN+rVV10 points that relax a cluster, with the search for lower states (first steps chosen on PET-MAD-S v1.6.0, corrected to them), in the DFT code, 2 runs (101 atoms): 91 to 99 s each on one H100.", "RPBE points that relax a cluster, with the search for lower states (first steps chosen on PET-MAD-S v1.6.0, corrected to them), in the DFT code, 2 runs (101 atoms): 48 to 52 s each on one H100.", "PBEsol points that relax a cluster, with the search for lower states (first steps chosen on PET-MAD-S v1.6.0, corrected to them), in the DFT code, 2 runs (101 atoms): 43 to 45 s each on one H100.", "r²SCAN+rVV10 single points of a cluster lifted off its slab, with the search for lower states, in the DFT code, 2 runs (5 atoms): 11 to 13 s each on one H100."]}